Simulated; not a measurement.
{"property": "nucleation of a metal on a surface: a small cluster, flat against heaped", "metal": "Cu", "atoms": 6, "substrate": "fluorinated α-Al₂O₃(0001), with 15.3 bridging F per nm²", "series": ["Cu clusters on fluorinated α-Al₂O₃(0001), with 15.3 bridging F per nm², by the number of atoms", "Clusters of 6 atoms on fluorinated α-Al₂O₃(0001), with 15.3 bridging F per nm², by the metal", "Clusters of 6 Cu atoms, by the substrate"], "slab": "The slab was cut from the bulk crystal, with 4 Al–O₃–Al layers, of which the lowest is held. Each outer Al and its three O were replaced by three F. Its back has the same ending, which is held too. Its cell has 126 atoms.", "method": "Plane-wave PAW DFT, with a dipole correction, a 2×2 k-mesh and 0.03 eV of Gaussian smearing, from which the energies are extrapolated to none. r²SCAN+rVV10 (cutoff 570 eV) chose the structures. PBEsol (510 eV) and rev-vdW-DF2 (510 eV) relaxed those again wherever they give a value, with no wider search. All are on r²SCAN+rVV10's lattice. HSE06+D3(BJ) (510 eV) gives single points on r²SCAN+rVV10's structures. In the DFT code each final energy had a search for lower electronic states with collinear spins, which doesn't try every magnetic order. There is no spin–orbit, zero-point or thermal term, and no vibrations were calculated. The free atom is in each method's lowest state, which needn't be the real atom's.", "search": "The learned potentials PET-MAD-S v1.6.0 and PET-OMat-S v1.0.0 (with D3) and a third one relaxed 490 random, grown and altered starts, and any that split or came within 4.3 Å of its periodic image was dropped. r²SCAN+rVV10 at 450 eV on a 1×1 k-mesh shifted off Γ began to relax 21 of their low structures, and went on with 8, of which 4 had the full settings. A potential also chose some of the relaxations' steps, but every structure here ends on DFT's own forces (at most 0.06 eV/Å, or 0.08 in the other relaxed methods).", "definitions": "A cluster is heaped if an atom sits on top of others, or stands over 1.2 Å above one and clearly further from the slab, so an upright one counts. Any other is called flat, and can be tilted, puckered or even three-dimensional. Either may be a saddle. One under which a bond of the slab has parted counts apart, as reacted. Reactions, alloying and defects weren't searched for. But for their difference, the energies are of the lower of flat and heaped, and a positive binding is a gain.", "known_errors": "This method missed our own marks against measurements. In r²SCAN+rVV10, dimers' binding on metals had a median error of 47% (0.09 eV; always guessing the measured median gives 34%), too strong in 6 of 14, with the right sign in 10 of 11 changes over 0.1 eV. Lone atoms' binding, nearly all on metals, had a median error of 26% (0.53 eV; always guessing the measured median gives 15%), too strong in 21 of 26, with the right sign in 48 of 62 changes over 0.1 eV. Whether the flat cluster of six is the lower gave the observed wetting in 50 of 59 pairs, and wrongly said 'wets' in 9 and 'does not wet' in 0, while guessing that metals alone are wetted gets 50. No nitride, silica or passivated face was among these. A search of twice the effort from another seed, on 25 random pairs of this sort, ended over 0.1 eV lower for 8 of 129 structures and as much higher for 1 (by at most 1.2 eV, or 11% of that one's binding against free atoms). It found 6 forms that the first hadn't, and missed 3. With a denser mesh (and a metal one layer thicker) or a wider sheet, the binding per atom of 12 clusters of four against free atoms moved by at most 0.09 eV (2%). Heaped less flat moved by at most 0.11 eV (10% of its mean size), but for one case whose new search missed the lowest heap, by 2.0 eV.", "doubts": ["Some of these results are doubtful; see the notes after them."], "energies_eV": {"heaped less flat, for the whole cluster (positive if flat is lower)": {"r²SCAN+rVV10": -0.06, "PBEsol": -0.05, "rev-vdW-DF2": 0.24, "HSE06+D3(BJ)": 0.29}, "binding per atom, against lone adatoms": {"r²SCAN+rVV10": 2.02, "PBEsol": 2.14, "rev-vdW-DF2": 1.84, "HSE06+D3(BJ)": 1.59}, "binding of the last atom, against a lone adatom": {"r²SCAN+rVV10": 3.0, "PBEsol": 3.14, "rev-vdW-DF2": 2.81}, "energy per atom over the bulk metal": {"r²SCAN+rVV10": 1.97, "PBEsol": 1.92, "rev-vdW-DF2": 1.65}, "binding per atom, against free atoms": {"r²SCAN+rVV10": 2.17, "PBEsol": 2.15, "rev-vdW-DF2": 1.95, "HSE06+D3(BJ)": 1.82}, "binding against two clusters, of 4 and 2 atoms": {"r²SCAN+rVV10": 3.03, "PBEsol": 3.08, "rev-vdW-DF2": 2.69, "HSE06+D3(BJ)": 2.61}, "binding against two clusters, of 3 and 3 atoms": {"r²SCAN+rVV10": 3.97, "PBEsol": 4.19, "rev-vdW-DF2": 3.86}}, "agreement_on_the_sign": {"heaped less flat, for the whole cluster (positive if flat is lower)": "the methods disagree", "binding per atom, against lone adatoms": "all 4 methods agree"}, "structures_in_r²SCAN+rVV10": {"surface_cell_ang": [[12.58, 0.0], [-6.29, 10.89]], "flat": {"shape": "planar", "raised_atoms": 0, "distances_between_neighbours_ang": [2.3, 2.3, 2.3, 2.3, 2.3, 2.3, 2.36, 2.36, 2.36], "each_atom's_nearest_in_the_slab_ang": ["F 3.06", "F 3.06", "F 3.06", "F 3.06", "F 3.06", "F 3.06"], "heights_over_the_clean_slab's_highest_atom_but_H_ang": [3.04, 3.04, 3.04, 2.98, 2.98, 2.98], "largest_move_of_a_slab_atom_but_H_ang": 0.03, "bader_charge_e": 0.11, "atoms'_Hirshfeld_moments_muB": [0.0, 0.0, 0.0, 0.0, 0.0, 0.0], "moment_of_the_cell_muB": 0.0, "highest_filled_and_lowest_empty_level_on_the_mesh_from_the_vacuum_eV": [-4.9, -3.02], "binding_within_the_cluster_lifted_off_and_frozen_eV": 12.37, "binding_of_that_frozen_cluster_to_the_slab_eV": 0.58, "distance_to_its_periodic_image_ang": 8.2, "atoms_from_its_middle_ang": ["Cu -1.00 -0.92 0.03", "Cu -0.30 1.33 0.03", "Cu 1.30 -0.41 0.03", "Cu 0.58 -2.59 -0.03", "Cu -2.53 0.80 -0.03", "Cu 1.95 1.79 -0.03"], "nearest_slab_atoms_ang": ["F 0.77 -3.23 -3.01", "F -3.18 0.96 -3.01", "F 2.42 2.28 -3.01", "F 1.33 -0.59 -3.03", "F -1.17 -0.84 -3.03", "F -0.14 1.44 -3.03"]}, "heaped": {"shape": "three-dimensional", "raised_atoms": 2, "distances_between_neighbours_ang": [2.27, 2.33, 2.33, 2.33, 2.36, 2.36, 2.41, 2.41, 2.41, 2.41, 2.41, 2.41], "each_atom's_nearest_in_the_slab_ang": ["F 2.17", "F 3.62", "F 4.43", "F 3.27", "F 3.28", "F 3.10"], "heights_over_the_clean_slab's_highest_atom_but_H_ang": [2.15, 3.51, 4.41, 3.17, 3.25, 3.05], "largest_move_of_a_slab_atom_but_H_ang": 0.03, "bader_charge_e": 0.08, "atoms'_Hirshfeld_moments_muB": [0.0, 0.0, 0.0, 0.0, 0.0, 0.0], "moment_of_the_cell_muB": 0.0, "highest_filled_and_lowest_empty_level_on_the_mesh_from_the_vacuum_eV": [-4.34, -3.44], "binding_within_the_cluster_lifted_off_and_frozen_eV": 12.33, "binding_of_that_frozen_cluster_to_the_slab_eV": 0.67, "distance_to_its_periodic_image_ang": 8.7, "atoms_from_its_middle_ang": ["Cu -0.44 0.27 -1.11", "Cu -0.13 2.18 0.25", "Cu -0.37 0.04 1.15", "Cu -1.58 -1.52 -0.08", "Cu 1.68 0.60 -0.01", "Cu 0.83 -1.56 -0.20"], "nearest_slab_atoms_ang": ["F -0.69 0.57 -3.24", "F 1.24 -1.82 -3.27", "F 1.80 0.82 -3.27", "F -1.79 -2.31 -3.26"]}}, "states_in_HSE06+D3(BJ)": {"flat": {"moment_of_the_cell_muB": 0.0, "highest_filled_and_lowest_empty_level_on_the_mesh_from_the_vacuum_eV": [-5.43, -2.65]}, "heaped": {"moment_of_the_cell_muB": 0.0, "highest_filled_and_lowest_empty_level_on_the_mesh_from_the_vacuum_eV": [-4.35, -3.01]}, "clean slab": {"band_edges_from_the_vacuum_on_a_3x3_mesh_through_Gamma_eV": [-10.19, -1.5]}, "D3's_part_of_heaped_less_flat_which_can_jump_with_coordination_eV": 0.07}, "lone_adatom": {"binding_against_the_free_atom_eV": {"r²SCAN+rVV10": 0.14, "PBEsol": 0.02, "rev-vdW-DF2": 0.1, "HSE06+D3(BJ)": 0.23}, "in_r²SCAN+rVV10": {"each_atom's_nearest_in_the_slab_ang": ["F 3.04, F 3.04, F 3.05"], "heights_over_the_clean_slab's_highest_atom_but_H_ang": [2.47], "largest_move_of_a_slab_atom_but_H_ang": 0.0, "bader_charge_e": 0.05, "atoms'_Hirshfeld_moments_muB": [0.9], "moment_of_the_cell_muB": 1.0, "highest_filled_and_lowest_empty_level_on_the_mesh_from_the_vacuum_eV": [-4.87, -3.47]}}, "free_atom's_unpaired_electrons": {"r²SCAN+rVV10": 1.0, "PBEsol": 1.0, "rev-vdW-DF2": 1.0, "HSE06+D3(BJ)": 1.0}, "bulk_metal_cohesive_energy_eV": {"r²SCAN+rVV10": 4.14, "PBEsol": 4.08, "rev-vdW-DF2": 3.6}, "clean_slab_in_r²SCAN+rVV10": {"band_edges_from_the_vacuum_on_a_3x3_mesh_through_Gamma_eV": [-9.32, -1.61]}, "other_runs": "Those of the lone adatom, the clean slab and the other references are in this pair's record of two atoms, and each smaller cluster's in its own.", "notes_on_the_results": {"doubts": ["The program questioned the state or energy of the flat cluster of 5 in r²SCAN+rVV10 (unconfirmed_state) and the flat cluster of 5 in PBEsol (unconfirmed_state)."]}, "run_times": ["relaxations with a learned potential, and not DFT, 5 runs (132 atoms): 2 to 49 s each on one shared H100.", "search for a cluster's structures on the learned potential PET-MAD-S v1.6.0 (132 atoms): 838 s on 8 vCPUs (Intel Xeon).", "search for a cluster's structures on the learned potential PET-OMat-S v1.0.0 (132 atoms): 715 s on 8 vCPUs (Intel Xeon).", "r²SCAN+rVV10 points of a first look at a cluster, in the DFT code, 10 runs (132 atoms): 89 to 257 s each on 8 vCPUs (AMD EPYC, AMD EPYC 9755, Intel Xeon).", "r²SCAN+rVV10 points of a first look at a cluster (first steps chosen on PET-MAD-S v1.6.0, corrected to them), in the DFT code, 5 runs (132 atoms): 191 to 520 s each on 8 vCPUs (AMD EPYC 9755, Intel Xeon).", "r²SCAN+rVV10 points of a first look at a cluster (first steps chosen on PET-OMat-S v1.0.0, corrected to them), in the DFT code, 6 runs (132 atoms): 129 to 238 s each on 8 vCPUs (AMD EPYC, AMD EPYC 9755).", "r²SCAN+rVV10 points that relax a cluster, in the DFT code, 4 runs (132 atoms): 117 to 281 s each on 8 vCPUs (AMD EPYC 9755).", "r²SCAN+rVV10 points that relax a cluster (first steps chosen on PET-MAD-S v1.6.0, corrected to them), in the DFT code (132 atoms): 106 s on 8 vCPUs (AMD EPYC 9755).", "r²SCAN+rVV10 points that relax a cluster (first steps chosen on PET-OMat-S v1.0.0, corrected to them), in the DFT code, 3 runs (132 atoms): 78 to 166 s each on 8 vCPUs (AMD EPYC 9755).", "r²SCAN+rVV10 points that relax a cluster, with the search for lower states, in the DFT code, 3 runs (132 atoms): 551 to 1,078 s each on 16 vCPUs (AMD EPYC 9755, Intel Xeon).", "r²SCAN+rVV10 points that relax a cluster, with the search for lower states (first steps chosen on PET-OMat-S v1.0.0, corrected to them), in the DFT code (132 atoms): 638 s on 16 vCPUs (Intel Xeon 6975P-C).", "PBEsol points that relax a cluster, with the search for lower states, in the DFT code, 2 runs (132 atoms): 361 to 592 s each on 16 vCPUs (Intel Xeon).", "rev-vdW-DF2 points that relax a cluster, with the search for lower states, in the DFT code, 2 runs (132 atoms): 168 to 337 s each on 16 vCPUs (AMD EPYC, Intel Xeon).", "HSE06+D3(BJ) single point of a cluster on its slab, with the search for lower states, in the DFT code, 2 runs (132 atoms): 1,197 to 3,052 s each on 32 vCPUs (AMD EPYC, AMD EPYC 9755).", "r²SCAN+rVV10 single points of a cluster lifted off its slab, with the search for lower states, in the DFT code, 2 runs (6 atoms): 152 to 440 s each on 8 vCPUs (AMD EPYC 9755, Intel Xeon)."]}